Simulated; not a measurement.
{"formula": "YMgSi3", "space_group": "Cmcm", "property": "plasma frequency and Fermi velocity", "method": {"name": "r²SCAN", "program": "The DFT code and BoltzTraP2 26.3.1", "known_error": "In our tests on 28 metals, its plasma frequencies missed the measured ones by 13% in the median and were mostly too high, most of all in the magnets Fe and FeSn, at 1.7 and 2.6 times the measured."}, "notes": ["BoltzTraP2 interpolated the bands from 3565 irreducible k-points. The sums over the Fermi surface are at 300 K, without spin–orbit coupling. The plasma frequency is Drude's, unscreened. All electrons are taken to have one mean free path λ, which isn't calculated. Correlations that make electrons heavier are left out."], "structure": {"cell": {"a": 4.089, "b": 24.64, "c": 3.782}, "sites": [["Mg", "4c", 0, 0.2059, 0.25], ["Y", "4c", 0, 0.9267, 0.25], ["Si", "4c", 0, 0.3165, 0.25], ["Si", "4c", 0, 0.5275, 0.25], ["Si", "4c", 0, 0.6246, 0.25]], "relaxed_in": "r²SCAN", "starting_structure": "a guess, made by putting other elements into a known structure and scaling its cell"}, "values": {"plasma_frequency_eV": 4.46, "rms_fermi_velocity_1e5_m_per_s": 6.12, "resistivity_times_mean_free_path_1e-16_ohm_m2": 16.4, "lowest_plasma_frequency_eV": 4.05, "highest_plasma_frequency_eV": 4.83, "resistivity_times_mean_free_path_along_best_axis_1e-16_ohm_m2": 14.4, "resistivity_times_mean_free_path_along_worst_axis_1e-16_ohm_m2": 18.4}, "ground_state": {"method": "r²SCAN", "program": "dft", "energy_above_hull_meV_per_atom": 122, "magnetic_order": "none"}, "notes_on_the_results": {"notes": ["The plasma frequency is 4.83 eV along c, 4.46 along b and 4.05 along a, with a root mean square of 4.46. On their own k-mesh, these sums have 0.39 states per eV and atom at the Fermi level.", "The resistivity times λ is 14.4 × 10⁻¹⁶ Ω m² along c, 17.0 along b and 18.4 along a, with a harmonic mean of 16.4."]}, "run_times": {"this_property": ["r²SCAN single point with band energies, 10 runs (10 atoms, 240 k-points): from 4 s (bands at 90 k-points) to 24 s (bands at 1,782 k-points) on 16 vCPUs, summing to 2.0 min.", "BoltzTraP2, band interpolation and Boltzmann transport, 4 runs (10 atoms, 6 bands): from 5 s (90 irreducible k-points) to 15 s (1,296 irreducible k-points) on 4 vCPUs (AMD EPYC), summing to 37 s.", "BoltzTraP2, band interpolation and Boltzmann transport (10 atoms, 6 bands, 3,565 irreducible k-points): 43 s on 32 vCPUs (Intel Xeon).", "Together these used 57 vCPU-minutes."]}}